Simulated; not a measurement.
{"material": "amorphous Ge₃₂Sb₂₀S₄₈", "family": "chalcogenide glasses", "design": {"Ge": 32, "As": 0, "Sb": 20, "Si": 0, "Ga": 0, "chalcogens": {"S": 100}}, "nominal_atomic_percent": {"Ge": 32, "Sb": 20, "S": 48.0}, "method": "One small cell of this glass, which a learned potential quenched from the melt. r²SCAN-D3 in the DFT code relaxed the atoms without spin, in a cell whose volume the potential had set, and HSE06 was run on the result. A gap lies between a cell's highest filled and lowest empty levels at Γ. The gap without tail states leaves about four orbitals per hundred atoms out of each band. The formation energy is from the elements' crystals, with no correction. The quench is many orders of magnitude faster than any real melt's, and the glass has no hydrogen or pores, so a deposited film may be denser or lighter. This composition may crystallise or unmix when it is really melted. In tests r²SCAN-D3 lowered the potential's resting cells by 20 to 75 meV/atom, so the potential's structures are approximate.", "check_against_measurements": "None of these values has been checked against measurements.", "atoms_in_the_cell": {"Ge": 26, "S": 39, "Sb": 16}, "shows_crystalline_order": false, "formation_energy_ev_per_atom": -0.148, "r2scan_gap_ev": 0.48, "r2scan_gap_without_tail_states_ev": 1.421, "hse06_gap_ev": 0.76, "hse06_gap_without_tail_states_ev": 1.768, "relaxation": {"converged": true, "steps": 16, "energy_change_ev": -2.315, "largest_force_left_ev_per_angstrom": 0.05}, "structure_from_the_learned_potential": {"cubic_cell_side_angstrom": 12.943, "positions_angstrom": {"Ge": [[2.572, 9.331, 4.878], [10.054, 6.81, 3.358], [3.035, 4.465, 12.302], [5.743, 7.943, 10.032], [10.298, 3.499, 0.719], [7.914, 1.818, 9.894], [5.106, 4.262, 10.654], [7.505, 0.45, 2.216], [4.996, 1.611, 0.324], [10.555, 12.5, 3.356], [4.005, 6.687, 5.522], [11.881, 6.417, 12.042], [7.361, 5.345, 5.592], [8.198, 9.826, 3.192], [8.825, 5.357, 9.786], [7.28, 5.131, 1.78], [11.935, 1.587, 8.36], [0.653, 5.095, 0.327], [6.629, 10.189, 5.237], [0.705, 8.379, 1.828], [4.867, 4.236, 8.091], [8.178, 8.59, 0.077], [1.943, 0.029, 9.627], [3.879, 7.617, 12.567], [9.248, 1.143, 0.438], [3.741, 0.249, 4.265]], "S": [[12.528, 3.2, 1.037], [5.037, 12.436, 12.632], [7.955, 3.401, 6.556], [6.408, 2.693, 11.808], [9.929, 5.194, 12.087], [9.089, 6.714, 5.535], [7.854, 10.665, 1.148], [9.433, 4.483, 2.68], [0.883, 6.164, 2.425], [3.52, 7.158, 10.412], [2.507, 8.001, 6.681], [5.884, 2.083, 2.31], [2.4, 9.103, 0.465], [6.729, 5.923, 10.952], [4.233, 8.286, 3.811], [2.905, 11.357, 5.883], [0.637, 9.506, 3.799], [7.948, 7.608, 2.344], [10.945, 12.72, 1.161], [8.924, 0.937, 3.957], [12.328, 12.915, 4.643], [2.667, 12.31, 2.411], [12.864, 6.296, 10.049], [0.734, 0.34, 7.726], [9.948, 0.831, 7.665], [9.446, 7.637, 9.574], [10.309, 10.291, 3.833], [2.657, 4.407, 7.702], [8.762, 0.144, 11.316], [5.806, 6.287, 7.102], [4.182, 5.806, 0.877], [5.817, 11.988, 3.835], [3.691, 1.458, 9.643], [2.918, 2.396, 0.368], [7.719, 11.739, 6.583], [11.896, 2.101, 10.531], [6.081, 5.063, 3.825], [12.24, 3.592, 7.449], [5.715, 8.89, 12.28]], "Sb": [[11.502, 7.283, 8.279], [5.766, 2.256, 6.433], [0.412, 2.014, 3.786], [4.497, 10.607, 7.695], [11.885, 10.735, 11.043], [5.668, 0.348, 8.667], [9.981, 11.327, 7.428], [0.05, 9.873, 8.566], [11.374, 3.629, 5.135], [2.595, 4.353, 5.263], [0.289, 0.421, 11.694], [0.175, 5.973, 4.991], [4.56, 10.957, 1.676], [2.616, 10.384, 9.88], [9.105, 10.69, 10.197], [11.397, 8.76, 0.317]]}}, "structure_relaxed_by_dft": {"cubic_cell_side_angstrom": 12.943, "positions_angstrom": {"Ge": [[2.554, 9.167, 4.959], [9.913, 6.585, 3.325], [2.804, 4.311, 12.233], [5.763, 8.265, 10.147], [10.172, 3.518, 0.472], [7.713, 1.927, 9.92], [4.951, 4.767, 10.586], [7.602, 0.289, 2.219], [5.162, 1.735, 0.284], [10.723, 12.324, 3.302], [3.842, 6.422, 5.275], [11.918, 6.495, 12.204], [7.214, 5.153, 5.558], [8.192, 9.884, 3.27], [8.967, 5.808, 9.424], [6.978, 4.629, 1.73], [12.145, 1.928, 8.347], [0.572, 4.972, 0.43], [6.516, 10.296, 5.251], [0.604, 8.143, 1.977], [4.674, 4.134, 8.044], [8.469, 8.378, 0.358], [1.982, 0.17, 9.604], [3.797, 7.561, 12.592], [9.31, 0.999, 0.478], [3.337, 0.11, 4.309]], "S": [[12.333, 3.168, 0.934], [5.414, 12.525, 12.831], [7.773, 3.129, 6.294], [6.459, 2.834, 11.697], [9.971, 5.293, 11.972], [9.026, 6.391, 5.58], [8.046, 10.566, 1.132], [9.258, 4.322, 2.532], [1.05, 5.955, 2.55], [3.627, 7.133, 10.366], [2.556, 7.861, 6.736], [6.252, 2.264, 2.215], [2.114, 8.88, 0.392], [6.948, 6.244, 10.544], [4.237, 8.344, 3.813], [2.717, 11.232, 5.917], [0.595, 9.298, 3.907], [7.915, 7.651, 2.569], [11.133, 12.653, 1.094], [9.16, 0.83, 3.897], [12.467, 12.575, 4.643], [2.577, 12.164, 2.326], [0.128, 6.39, 10.287], [0.922, 0.698, 7.653], [10.15, 1.046, 7.737], [9.771, 8.017, 9.469], [10.358, 10.142, 3.859], [2.456, 4.358, 7.714], [9.239, 0.54, 11.122], [5.65, 6.083, 6.978], [4.019, 5.701, 0.772], [5.613, 12.137, 3.922], [3.823, 1.404, 9.83], [3.077, 2.394, 0.574], [7.635, 11.819, 6.788], [12.269, 2.523, 10.474], [5.919, 5.117, 3.786], [11.909, 3.96, 7.445], [5.636, 8.8, 12.482]], "Sb": [[11.977, 7.528, 8.408], [5.483, 2.19, 6.313], [0.272, 1.912, 4.03], [4.403, 10.576, 7.738], [12.125, 10.891, 10.947], [5.674, 0.304, 8.551], [9.947, 11.534, 7.613], [0.075, 10.282, 8.251], [11.077, 3.427, 5.13], [2.301, 3.781, 5.324], [0.324, 0.603, 11.601], [0.077, 5.613, 4.962], [4.648, 11.029, 1.772], [2.484, 10.508, 9.825], [9.284, 11.009, 10.44], [11.332, 8.702, 0.573]]}}, "run_times": ["a learned potential's quench at 0.5 K/ps in LAMMPS, 4 melts to a run, 4 runs (400 atoms): 4,886 to 8,945 s each on 4 vCPUs (AMD EPYC, Intel Xeon).", "a learned potential's quench of 6 small cells in LAMMPS (81 atoms): 319 s on 4 vCPUs (AMD EPYC).", "r²SCAN-D3 relaxation, 6 runs (79 to 81 atoms): 89 to 298 s each on 16 vCPUs (AMD EPYC, Intel Xeon).", "r²SCAN-D3 single point, 6 runs (79 to 81 atoms): 9 to 14 s each on 16 vCPUs (AMD EPYC).", "HSE06 single point, 6 runs (79 to 81 atoms): 21 to 55 s each on 16 vCPUs (AMD EPYC, Intel Xeon)."]}